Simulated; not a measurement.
{"film": "amorphous In–Ga oxide (In:Ga = 1:1)", "defect": "one H in an oxygen vacancy", "series": "Single H atoms in oxygen vacancies in amorphous In–Ga oxide (In:Ga = 1:1), from site to site", "method": "Plane-wave PAW DFT in our DFT code, at the one k-point (¼, ¼, ¼) and at the film's own fixed lattice. r²SCAN found the structures, with the middle of a smooth cutoff at 330 eV in the searches and then at 540 eV. HSE06, DD-PBE0 and HISS are single points at those structures, at 510 eV. DD-PBE0 has 1/ε∞ = 0.275 of exact exchange, by the film's calculated ε∞, and HISS is a double range-separated hybrid. An even number of electrons was relaxed without spin, and then tested for a lower magnetic state in r²SCAN, but in the hybrids only at saddles with a narrow gap. \"HSE06, relaxed\" is no single point, but has each structure converged again in HSE06. At each charge DFT relaxed starting structures about the site, and for a full shell that stayed there a learned potential proposed more. The lowest form at the site was taken, which needn't be the lowest in the cell. Where hops were searched, it then settled, step by step, into any lower minimum that it reaches with its electrons kept, either over less than 0.2 eV or, if that minimum is no hop away, by a way no higher than its lowest hop. Values are for the settled form unless they say otherwise. Only forms with the H on metal were searched, and a hydroxyl beside trapped electrons may lie lower. Further electrons count as the defect's if a metal within 4.2 Å of the H has a good share of them, so their trap may be a new bond beside it. Some starts at −1 moved metals or an O by 1 to 3 Å to make room for one, and how fast such a form arises is unknown. The learned potential followed up only the first round of those starts, and only where that gave a new or lower form. A hop moves an O or H by over 1.5 Å to another site, or changes what an H is bonded to. It keeps any trapped electrons at every minimum and saddle on its way, and in r²SCAN has a barrier back of at least 0.15 eV. Its barrier is r²SCAN's highest saddle over the start, with no zero-point energy or correction for images. Where it has several, those within 0.1 eV of that one were tested too, and some lower ones, as where its prefactor is large. Its rate adds the waiting time over any of them that lengthens the wait by a quarter or more in some method. An untested one may still be the slowest. A rate is along that one way, and counts no time in any minimum but the start. A hop's end may fall further. A single hop may be undone, so these aren't the activation energies of diffusion. Climbing-image nudged elastic bands (NEBs) ran towards the likeliest neighbouring minima. A saddle was sought at each hump, and any that converged was relaxed down both sides, until saddles, or NEBs with no hump, joined the two ends, or a few rounds had run. The lowest hops found are given, with each sort of end in turn. Rates are from harmonic transition-state theory with quantum modes and no thermal expansion, times Skodje and Truhlar's tunnelling factor for a parabolic barrier. A prefactor is one saddle's rate divided by exp(−barrier/kT), so it includes the zero-point energy, which the barrier leaves out. Every method's rate has r²SCAN's prefactor, in which any other mode within 15 cm⁻¹ of zero counts as 15. The modes are the whole cell's, at the lower cutoff. Structures and charges are r²SCAN's. In, Ga and Zn count as bonded to O within 2.65, 2.35 and 2.5 Å, and to H within 2.45, 2.2 and 2.25. A bond to O is broken or made if it passes that by 0.15 Å on both sides. Coordinates are in Å from the O, the vacant site, the H or the middle of two H.", "film's_making": "The film is modelled by 8 cubic, periodic and stoichiometric cells of 180 atoms, with no surface and no hydrogen of their own. A learned potential cooled each from a melt, at 10 K/ps from 1,900 to 700 K, at no pressure. r²SCAN relaxed the cells to zero pressure, though a cube keeps a shear stress of about 1 GPa, and aged them: it put a vacancy (neutral, and +2) or a proton at each O, or a hydride beside each metal atom, relaxed, undid that and relaxed again, and kept any form that was over 0.04 eV lower with no O–O or metal–metal bond. A wider search can still find lower ones. A sputtered or ALD film isn't made so, and its structure may differ.", "known_errors": "At 34 sites r²SCAN's search was repeated with twice the effort and another seed. Of their 50 lowest barriers, 37 stayed within 0.05 eV. The rest moved by a median of 24%, and three several-fold, mostly as the defect began in another form. At the full cutoff and with opposite finite differences, 12 hops' r²SCAN prefactors moved by 0.08 of a decade (root mean square; 20%), but the harmonic approximation itself wasn't tested. Converged again in cells eight times as large, in r²SCAN at the lower cutoff, 61 barriers moved by 0.10 eV (root mean square; 12% of their mean), and most where the defect rearranges the film widely. Nine more had saddles whose filled level lay over r²SCAN's conduction edge or within 0.3 eV of it, and at least four of those ionised. Even with their electrons kept at the defect, the nine fell by 25% on average (17% in HSE06 at those structures), and two by over 75%. At the same structures, 31 r²SCAN barriers differed in VASP by 0.05 eV (root mean square; 6%). Against the RPA at the same structures, 36 barriers of defects with H were on average 12% lower in r²SCAN, and 7 to 8% in HSE06 and DD-PBE0, while HISS's scattered by 12%. For 24 of bare vacancies, the root mean square difference was 5% in HSE06 and DD-PBE0, 10% in r²SCAN and 14% in HISS.", "lab_check": "We found no measured barrier or rate that is known to be this defect's, so these values are unchecked. Models of films' anneals and transistors' drift that were built on like calculations have missed their tests against measurements.", "cell": {"atoms": "In36 Ga36 O108", "side_Å": 13.23, "film's_density_g/cm³": 6.02}, "site": "cell 6, site 79 (In3Ga), an O that was chosen at random, apart from its cell's others", "charges": [{"charge": "+1", "start": {"vacant_O_site_in_the_perfect_film": {"its_metals_(and_how_many_O_each_has)": "Ga at 2.02 Å (5 O), In at 2.09 Å (5 O), In at 2.17 Å (5 O), In at 2.33 Å (5 O)", "Bader_charge_e": -1.29, "electron's_potential_energy_over_the_mean_at_O_eV": -0.69}, "hydrogen_is": "H on metal", "hydrogen": [{"nearest_O_Å": 2.607, "its_metals": "In at 1.82 Å (4 O), In at 2.10 Å (4 O)", "Bader_charge_e": -0.45}]}, "search": "36 relaxations at neighbouring places, 15 NEBs and 19 saddles", "hops": [{"hop": "from H on metal to a hydroxyl", "saddles_on_the_way": 1, "H_moves_Å": [2.19], "film's_change": {"furthest_move": "In by 0.33 Å"}, "saddle": {"its_unstable_mode_moves_most": "H", "hydrogen": [{"nearest_O_Å": 1.454, "its_metals": "In at 1.92 Å (4 O), In at 2.30 Å (4 O)", "Bader_charge_e": -0.05}], "atoms_within_3.5_Å_of_the_moving_H_xyz": "H 0.00 0.00 0.00; O -0.48 1.21 -0.64; In 0.31 -1.88 -0.21; In -2.11 0.64 0.67; O 2.42 0.81 0.41; In 1.46 0.13 2.18; O -0.94 -1.87 -1.86; In 1.16 2.58 0.08; O 1.84 -1.41 -1.89; Ga -0.75 1.48 -2.51; O 0.63 2.04 2.17; O 0.55 0.46 -3.41", "imaginary_wavenumber_cm⁻¹": 1163}, "end": {"hydrogen_is": "a hydroxyl", "hydrogen": [{"nearest_O_Å": 0.972, "next_O_Å": 2.48, "between_those_O_Å": 3.16, "nearest_O's_metals": "Ga at 1.95 Å (4 O), In at 2.28 Å (4 O), In at 2.39 Å (6 O)", "Bader_charge_e": 0.56}], "trapped_electrons": {"of_the_highest_filled_level": "In with 4 O has 21% (and gains 0.76 e), In with 4 O has 10% (and gains 0.28 e)", "closest_of_those_metals": "In–In at 3.08 Å, against 3.77 in the perfect film"}}, "end_over_the_start_eV": {"r²SCAN": -0.06, "HSE06": -0.12, "DD-PBE0": -0.11, "HISS": 0.01, "HSE06, relaxed": -0.12}, "barrier_eV": {"r²SCAN": 0.98, "HSE06": 1.02, "DD-PBE0": 1.05, "HISS": 1.2, "HSE06, relaxed": 1.02}, "barrier's_range_across_methods": {"eV": 0.22, "percent_of_their_mean": 21}, "zero-point_change_eV": -0.06, "rates": {"100 °C": {"prefactor_THz": 190.0, "log10_of_the_rate_per_second": {"r²SCAN": 1.1, "HSE06": 0.6, "DD-PBE0": 0.1, "HISS": -2.0, "HSE06, relaxed": 0.5}, "range_in_decades": 3.0, "H's_rate_over_D's": 3.0}, "250 °C": {"prefactor_THz": 84.0, "log10_of_the_rate_per_second": {"r²SCAN": 4.5, "HSE06": 4.1, "DD-PBE0": 3.8, "HISS": 2.3, "HSE06, relaxed": 4.1}, "range_in_decades": 2.2, "H's_rate_over_D's": 2.0}, "400 °C": {"prefactor_THz": 61.0, "log10_of_the_rate_per_second": {"r²SCAN": 6.5, "HSE06": 6.2, "DD-PBE0": 5.9, "HISS": 4.8, "HSE06, relaxed": 6.2}, "range_in_decades": 1.7, "H's_rate_over_D's": 1.7}}}, {"hop": "from H on metal to a hydroxyl", "saddles_on_the_way": 1, "H_moves_Å": [2.46], "film's_change": {"furthest_move": "O by 0.50 Å", "bonds_broken": "1 In–O"}, "saddle": {"its_unstable_mode_moves_most": "H", "hydrogen": [{"nearest_O_Å": 1.431, "next_O_Å": 2.64, "between_those_O_Å": 3.25, "nearest_O's_metals": "Ga at 1.87 Å (4 O), In at 2.25 Å (4 O), In at 2.25 Å (6 O)", "its_metals": "In at 1.93 Å (4 O), In at 2.09 Å (4 O)", "Bader_charge_e": -0.04}], "atoms_within_3.5_Å_of_the_moving_H_xyz": "H 0.00 0.00 0.00; O 0.96 1.06 0.04; In -1.00 -1.53 -0.59; In 0.05 0.52 2.02; O 0.50 -1.08 -2.36; O -1.90 1.67 -1.08; Ga 2.74 0.53 -0.19; O 2.57 -1.34 -0.15; In -0.27 2.90 -0.32; O -0.76 2.40 1.80; Ga 1.69 -2.28 -1.48; O 0.36 -3.16 -0.61; In 1.18 0.80 -2.93; O -0.88 -0.90 3.12; O -2.28 -1.45 -2.20", "imaginary_wavenumber_cm⁻¹": 1150}, "end": {"hydrogen_is": "a hydroxyl", "hydrogen": [{"nearest_O_Å": 1.003, "next_O_Å": 1.68, "between_those_O_Å": 2.65, "nearest_O's_metals": "Ga at 1.90 Å (4 O), In at 2.30 Å (6 O), In at 2.33 Å (4 O)", "Bader_charge_e": 0.6}], "trapped_electrons": {"of_the_highest_filled_level": "In with 4 O has 21% (and gains 0.69 e), In with 4 O has 13% (and gains 0.37 e)", "closest_of_those_metals": "In–In at 3.05 Å, against 3.77 in the perfect film"}}, "end_over_the_start_eV": {"r²SCAN": -0.1, "HSE06": -0.18, "DD-PBE0": -0.16, "HISS": -0.02, "HSE06, relaxed": -0.18}, "barrier_eV": {"r²SCAN": 1.05, "HSE06": 1.09, "DD-PBE0": 1.13, "HISS": 1.3, "HSE06, relaxed": 1.11}, "barrier's_range_across_methods": {"eV": 0.25, "percent_of_their_mean": 22}, "zero-point_change_eV": -0.06, "rates": {"100 °C": {"prefactor_THz": 160.0, "log10_of_the_rate_per_second": {"r²SCAN": 0.0, "HSE06": -0.6, "DD-PBE0": -1.1, "HISS": -3.3, "HSE06, relaxed": -0.7}, "range_in_decades": 3.4, "H's_rate_over_D's": 2.9}, "250 °C": {"prefactor_THz": 70.0, "log10_of_the_rate_per_second": {"r²SCAN": 3.7, "HSE06": 3.3, "DD-PBE0": 3.0, "HISS": 1.3, "HSE06, relaxed": 3.2}, "range_in_decades": 2.4, "H's_rate_over_D's": 1.9}, "400 °C": {"prefactor_THz": 51.0, "log10_of_the_rate_per_second": {"r²SCAN": 5.8, "HSE06": 5.5, "DD-PBE0": 5.2, "HISS": 4.0, "HSE06, relaxed": 5.4}, "range_in_decades": 1.9, "H's_rate_over_D's": 1.7}}}, {"hop": "H moves among the metals", "saddles_on_the_way": 1, "H_moves_Å": [3.02], "film's_change": {"furthest_move": "O by 2.18 Å", "move_over_0.5_Å": "1 O", "bonds_broken": "2 In–O", "bonds_made": "1 In–O"}, "saddle": {"its_unstable_mode_moves_most": "O", "hydrogen": [{"nearest_O_Å": 2.428, "its_metals": "In at 1.76 Å (4 O), In at 1.99 Å (4 O)", "Bader_charge_e": -0.4}], "moving_O's_metals": "Ga at 1.86 Å (4 O), In at 2.02 Å (4 O)", "atoms_within_3.5_Å_of_the_moving_O_xyz": "O 0.00 0.00 0.00; Ga -0.06 -1.86 -0.04; In 1.73 0.93 -0.47; H 1.60 -0.62 -1.72; O -1.55 -1.93 1.01; In -1.69 1.29 -1.80; O -2.82 0.11 -0.47; O 0.94 2.86 -0.43; O -0.69 -2.57 -1.70; O 1.44 -2.88 0.25; Ga -2.86 0.65 1.35; O -1.55 1.00 2.69; In 0.02 -0.12 3.29; In 0.68 -1.43 -2.99", "imaginary_wavenumber_cm⁻¹": 142}, "end": {"hydrogen_is": "H on metal", "hydrogen": [{"nearest_O_Å": 2.652, "its_metals": "In at 1.90 Å (4 O), In at 1.94 Å (4 O)", "Bader_charge_e": -0.45}]}, "end_over_the_start_eV": {"r²SCAN": -0.59, "HSE06": -0.55, "DD-PBE0": -0.55, "HISS": -0.56, "HSE06, relaxed": -0.56}, "barrier_eV": {"r²SCAN": 1.31, "HSE06": 1.35, "DD-PBE0": 1.37, "HISS": 1.47, "HSE06, relaxed": 1.35}, "barrier's_range_across_methods": {"eV": 0.15, "percent_of_their_mean": 11}, "zero-point_change_eV": 0.01, "rates": {"100 °C": {"prefactor_THz": 4.3, "log10_of_the_rate_per_second": {"r²SCAN": -5.1, "HSE06": -5.7, "DD-PBE0": -5.9, "HISS": -7.2, "HSE06, relaxed": -5.6}, "range_in_decades": 2.1, "H's_rate_over_D's": 0.9}, "250 °C": {"prefactor_THz": 4.9, "log10_of_the_rate_per_second": {"r²SCAN": 0.0, "HSE06": -0.4, "DD-PBE0": -0.5, "HISS": -1.4, "HSE06, relaxed": -0.3}, "range_in_decades": 1.5, "H's_rate_over_D's": 0.9}, "400 °C": {"prefactor_THz": 5.2, "log10_of_the_rate_per_second": {"r²SCAN": 2.9, "HSE06": 2.6, "DD-PBE0": 2.5, "HISS": 1.7, "HSE06, relaxed": 2.6}, "range_in_decades": 1.1, "H's_rate_over_D's": 0.9}}}]}], "note_on_the_runs": "A run of rough relaxations has up to four, with the time of all and the steps of the longest.", "run_times": ["rough r²SCAN relaxations of a search, in our DFT code, 9 runs (180 atoms): 395 to 729 s each on 8 vCPUs (AMD EPYC).", "rough r²SCAN bands, with their saddles and descents, in our DFT code, 15 runs (180 atoms): 574 to 2,539 s each on 8 vCPUs (AMD EPYC).", "r²SCAN saddle search and single point, in our DFT code, 3 runs (180 atoms): 287 to 381 s each on 8 vCPUs (AMD EPYC).", "single points in HSE06, DD-PBE0, HISS, with the search for lower states, in our DFT code, 6 runs (180 atoms): 42 to 64 s each on one H200.", "HSE06 saddle search and single point, in our DFT code, 3 runs (180 atoms): 31 to 39 s each on one H200.", "r²SCAN relaxation and single point, in our DFT code, 3 runs (180 atoms): 257 to 293 s each on 8 vCPUs (AMD EPYC).", "HSE06 relaxation and single point, in our DFT code, 3 runs (180 atoms): 26 to 33 s each on one H200.", "the whole cell's rough r²SCAN force constants, by finite differences, in our DFT code, 4 runs (180 atoms): 206 to 244 s each on one H200."]}